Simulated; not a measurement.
{"material": "P6₃mc GaN(10-10) on Cmcm KCuO₂(110)", "family": "junctions of semiconductors and insulators", "design": {"substrate": "KCuO2", "film": "GaN", "fit": 1}, "method": "One abrupt interface between two stoichiometric slabs in vacuum, at 0 K, with the film strained to the substrate. Indices are on the axes of each space group's standard setting. Each crystal was relaxed beforehand in r²SCAN+rVV10 in VASP. The learned potential PET-MAD ranked its faces and endings, and with D3 chose the arrangement, and but for magnetic metals and some other magnets set the film's thinning and inner displacements and each slab's far face, which DFT holds as they are. r²SCAN+rVV10 in our DFT code (PAW, 480 eV, dipole correction) relaxed up to 6 Å on each side of the interface, and the same atoms of each slab alone, for up to three pairs of endings. The values are those of the pair with the highest work of separation less the cost of its two cuts, which is the potential's less what the bare slabs gain in DFT. Band edges are those of the unstrained bulk crystals in HSE06, plus any spin–orbit shift from r²SCAN in VASP, lined up by the atoms' potentials in each slab's middle, and followed to the interface along any field there.", "check_against_measurements": {"summary": "The valence offsets were compared with published measurements on 103 pairs, whatever face was measured, and the conduction offsets on 40, many of them derived from measured gaps. They were 0.91 and 0.93 eV off (root mean square). Half of the valence offsets were within 0.38 eV, but 19 missed by over 1 eV, and the worst by 3.9 eV. Sorted afterwards, those with a face that is said to be made neutral by a partly filled plane, or with a warning of a field, did no better than predicting no change, and those with a gap of over 6 eV were about 1.2 eV off. The work and the dipole are unchecked. About a fifth of the library was added after this comparison: most of its magnets, ordered alloys and semimetals, every crystal of over 24 atoms, and those with Pr, Nd or a noble gas.", "properties": {"valence offset": {"bar": "missed, with a mean error in a change of 0.92 eV, against a bar of 0.35 and 1.76 for predicting no change", "least_change_taken_as_resolved": "0.95 eV"}, "conduction offset": {"bar": "missed, with a mean error in a change of 0.70 eV, against a bar of 0.35 and 1.42 for predicting no change", "least_change_taken_as_resolved": "0.95 eV"}}}, "known_limit": "Our DFT code often warns that a k-mesh, which is shifted off Γ, lacks the crystal's symmetry. For 107 bulk crystals with that warning, the HSE06 gaps were within 0.1 eV of VASP's. Its effect on the slabs is untested.", "warnings": ["Nothing tests how far the two crystals would react in time, or whether this interface could be grown. Other faces, endings or oxygen contents can give very different values."], "caution": "Some of these results are doubtful; see the notes after them.", "substrate": {"formula": "KCuO2", "space_group": "Cmcm", "lattice_lengths_A": [4.301, 11.591, 5.406], "face": "(110)", "cells_in_the_ending": 1, "outer_planes_before_relaxing": "K, O₂ at 0.8 Å, Cu₂ at 1.2 Å, O₂ at 1.6 Å", "on_the_relaxed_bare_face": "each element's outermost atom lies at a depth of 0.0 Å for K, 0.9 Å for O and 1.1 Å for Cu", "hse06_gap_eV": 2.94, "r2scan_rvv10_gap_without_spin_orbit_coupling_eV": 1.23, "spin_orbit_coupling_included": true, "bare_ionisation_energy_eV": 5.12, "bare_electron_affinity_eV": 2.18}, "film": {"formula": "GaN", "space_group": "P6_3mc", "lattice_lengths_A": [3.182, 3.182, 5.183], "face": "(10-10)", "cells_in_the_ending": 1, "outer_planes_before_relaxing": "GaN, GaN at 0.9 Å, GaN at 2.8 Å", "on_the_relaxed_bare_face": "each element's outermost atom lies at a depth of 0.0 Å for N and 0.3 Å for Ga", "note": "The lattice lengths are the unstrained crystal's, and the bare levels the strained film's.", "hse06_gap_eV": 3.2, "r2scan_rvv10_gap_without_spin_orbit_coupling_eV": 2.32, "spin_orbit_coupling_included": true, "bare_ionisation_energy_eV": 6.61, "bare_electron_affinity_eV": 3.41}, "fit": "2 cells of GaN(10-10) on 1 of KCuO₂(110), with [0001] along [001], in 33.4 Å² and 104 atoms; the film is strained by +4.3% and −2.9% in the plane and +0.0% along its normal", "values": {"valence_offset_eV": 1.53, "conduction_offset_eV": 1.79, "work_of_separation_J_per_m2": 1.0, "shortest_distance_across_A": 2.01, "interface_dipole_eV": 3.02, "alignment": "staggered (type II), with the lower conduction edge in KCuO₂ and the higher valence edge in GaN"}, "standard_errors": {}, "definitions": {"valence_offset_eV": "The film's valence edge less the substrate's.", "conduction_offset_eV": "The film's conduction edge less the substrate's.", "work_of_separation_J_per_m2": "The energy to part the interface into two relaxed slabs, with the film still strained.", "shortest_distance_across_A": "The shortest distance between an atom of the substrate and one of the film.", "interface_dipole_eV": "How far joining raises the film's levels against the substrate's, from where a common vacuum level puts them."}, "search": ["the learned potential PET-MAD, with D3's dispersion, relaxed 32 placings, and has a work of separation of 1.12 J/m² for this one", "KCuO₂ ends, before relaxing and in one cell of its face, in K, O₂ at 0.8 Å, Cu₂ at 1.2 Å, O₂ at 1.6 Å", "GaN ends, before relaxing and in one cell of its face, in GaN, GaN at 0.9 Å, GaN at 2.8 Å"], "other_endings": [], "bonding": "shortest distance across 2.01 Å (Ga–O, the film's atom first); contacts within 1.17 times their covalent radii and 0.7 Å of both atoms' shortest: Ga–O 6.0 per nm² at 2.01–2.02 Å, N–K 9.0 per nm² at 2.77–2.98 Å, Ga–K 3.0 per nm² at 2.86 Å", "structure": {"cell_A": [[5.406, 0.0, 0.0], [0.0, 6.181, 0.0], [0.0, 0.0, 56.0]], "symbols": "K O O Cu Cu O O K K O O Cu Cu O O K K O O Cu Cu O O K K O O Cu Cu O O K K O O Cu Cu O O K K O O Cu Cu O O K Ga N Ga N Ga N Ga N Ga N Ga N Ga N Ga N Ga N Ga N Ga N Ga N Ga N Ga N Ga N Ga N Ga N Ga N Ga N Ga N Ga N Ga N Ga N Ga N Ga N Ga N Ga N Ga N", "substrate_atoms": 48, "positions_from_the_learned_potential_A": [[4.06, 0.86, 7.25], [2.69, 5.05, 8.15], [0.02, 5.05, 8.14], [4.06, 3.89, 8.39], [1.35, 3.85, 8.39], [2.72, 2.69, 8.68], [5.4, 2.68, 8.68], [1.35, 0.64, 9.7], [4.06, 2.69, 11.27], [2.68, 0.6, 12.12], [0.03, 0.6, 12.12], [4.05, 5.66, 12.54], [1.35, 5.6, 12.56], [2.73, 4.48, 12.97], [5.38, 4.48, 12.97], [1.35, 2.37, 13.76], [4.05, 4.21, 15.37], [2.68, 2.09, 16.16], [0.03, 2.09, 16.16], [4.05, 0.97, 16.57], [1.35, 0.92, 16.59], [2.73, 5.98, 17.01], [5.38, 5.98, 17.01], [1.35, 3.86, 17.79], [4.05, 5.7, 19.4], [2.68, 3.59, 20.19], [0.03, 3.59, 20.19], [4.05, 2.47, 20.6], [1.35, 2.41, 20.62], [2.73, 1.29, 21.04], [5.38, 1.29, 21.04], [1.35, 5.36, 21.82], [4.05, 1.02, 23.43], [2.68, 5.08, 24.22], [0.03, 5.08, 24.22], [4.05, 3.96, 24.64], [1.35, 3.91, 24.66], [2.73, 2.8, 25.08], [5.38, 2.83, 25.16], [1.38, 0.67, 25.82], [3.76, 3.29, 27.54], [2.0, 1.39, 28.38], [4.66, 1.47, 29.43], [3.3, 0.24, 28.89], [0.65, 0.24, 28.94], [1.99, 5.3, 28.3], [4.65, 5.2, 29.41], [1.09, 3.35, 29.51], [1.5, 0.26, 48.48], [5.12, 0.26, 48.75], [4.41, 4.89, 47.94], [2.42, 4.89, 47.87], [1.66, 4.89, 45.98], [5.09, 4.89, 46.03], [4.4, 3.35, 45.11], [2.4, 3.35, 45.09], [1.69, 0.26, 43.27], [5.1, 0.26, 43.28], [4.39, 4.89, 42.34], [2.39, 4.89, 42.33], [1.69, 4.89, 40.52], [5.1, 4.89, 40.52], [4.39, 3.35, 39.58], [2.39, 3.35, 39.58], [1.69, 0.26, 37.76], [5.1, 0.26, 37.76], [4.39, 4.89, 36.83], [2.39, 4.89, 36.82], [1.69, 4.9, 35.0], [5.1, 4.89, 35.01], [4.39, 3.35, 34.05], [2.4, 3.35, 34.13], [1.69, 0.26, 32.23], [5.1, 0.25, 32.26], [4.28, 4.92, 31.37], [2.4, 4.89, 31.43], [1.5, 3.35, 48.48], [5.12, 3.35, 48.75], [4.41, 1.8, 47.94], [2.42, 1.8, 47.87], [1.66, 1.8, 45.98], [5.09, 1.8, 46.03], [4.4, 0.26, 45.11], [2.4, 0.26, 45.09], [1.69, 3.35, 43.27], [5.1, 3.35, 43.28], [4.39, 1.8, 42.34], [2.39, 1.8, 42.33], [1.69, 1.8, 40.52], [5.1, 1.8, 40.52], [4.39, 0.26, 39.58], [2.39, 0.26, 39.58], [1.69, 3.35, 37.76], [5.1, 3.35, 37.76], [4.39, 1.8, 36.83], [2.39, 1.8, 36.82], [1.69, 1.79, 35.0], [5.1, 1.81, 35.0], [4.37, 0.26, 34.07], [2.39, 0.26, 34.1], [1.73, 3.35, 32.3], [5.11, 3.35, 32.17], [4.28, 1.77, 31.38], [2.41, 1.81, 31.44]], "relaxed_positions_A": [[4.06, 0.86, 7.25], [2.69, 5.05, 8.15], [0.02, 5.05, 8.14], [4.06, 3.89, 8.39], [1.35, 3.85, 8.39], [2.72, 2.69, 8.68], [5.4, 2.68, 8.68], [1.35, 0.64, 9.7], [4.06, 2.69, 11.27], [2.68, 0.6, 12.12], [0.03, 0.6, 12.12], [4.05, 5.66, 12.54], [1.35, 5.6, 12.56], [2.73, 4.48, 12.97], [5.38, 4.48, 12.97], [1.35, 2.37, 13.76], [4.05, 4.21, 15.37], [2.68, 2.09, 16.16], [0.03, 2.09, 16.16], [4.05, 0.97, 16.57], [1.35, 0.92, 16.59], [2.73, 5.98, 17.01], [5.38, 5.98, 17.01], [1.35, 3.86, 17.79], [4.05, 5.7, 19.4], [2.68, 3.59, 20.19], [0.03, 3.59, 20.19], [4.05, 2.47, 20.6], [1.35, 2.41, 20.62], [2.73, 1.29, 21.04], [5.38, 1.29, 21.04], [1.35, 5.36, 21.82], [4.05, 1.02, 23.43], [2.68, 5.08, 24.22], [0.03, 5.08, 24.22], [4.05, 3.96, 24.64], [1.35, 3.91, 24.66], [2.73, 2.8, 25.06], [5.38, 2.82, 25.12], [1.41, 0.67, 25.86], [3.72, 3.28, 27.6], [1.98, 1.39, 28.37], [4.64, 1.44, 29.43], [3.26, 0.22, 28.91], [0.64, 0.23, 28.93], [1.97, 5.27, 28.27], [4.63, 5.19, 29.4], [1.08, 3.34, 29.52], [1.5, 0.25, 48.48], [5.11, 0.25, 48.74], [4.41, 4.89, 47.94], [2.42, 4.89, 47.87], [1.66, 4.89, 45.97], [5.09, 4.89, 46.03], [4.4, 3.34, 45.11], [2.4, 3.34, 45.09], [1.68, 0.25, 43.27], [5.09, 0.25, 43.28], [4.39, 4.89, 42.34], [2.39, 4.89, 42.33], [1.68, 4.89, 40.51], [5.09, 4.89, 40.52], [4.39, 3.34, 39.58], [2.39, 3.34, 39.57], [1.68, 0.25, 37.76], [5.09, 0.25, 37.76], [4.39, 4.89, 36.82], [2.39, 4.89, 36.82], [1.68, 4.9, 35.01], [5.09, 4.88, 35.0], [4.39, 3.34, 34.04], [2.4, 3.34, 34.12], [1.67, 0.25, 32.22], [5.09, 0.25, 32.25], [4.27, 4.92, 31.37], [2.39, 4.88, 31.42], [1.5, 3.34, 48.48], [5.11, 3.34, 48.74], [4.41, 1.8, 47.94], [2.42, 1.8, 47.87], [1.66, 1.8, 45.97], [5.09, 1.8, 46.03], [4.4, 0.25, 45.11], [2.4, 0.25, 45.09], [1.68, 3.34, 43.27], [5.09, 3.34, 43.28], [4.39, 1.8, 42.34], [2.39, 1.8, 42.33], [1.68, 1.8, 40.51], [5.09, 1.8, 40.52], [4.39, 0.25, 39.58], [2.39, 0.25, 39.57], [1.68, 3.34, 37.76], [5.09, 3.34, 37.76], [4.39, 1.8, 36.82], [2.39, 1.8, 36.82], [1.68, 1.79, 35.01], [5.09, 1.8, 35.0], [4.37, 0.25, 34.07], [2.38, 0.25, 34.09], [1.72, 3.35, 32.3], [5.11, 3.34, 32.16], [4.28, 1.76, 31.38], [2.4, 1.81, 31.44]], "largest_force_eV_per_A": 0.024}, "notes_on_the_results": {"warnings": ["The joined cell has next to no gap in r²SCAN, so the offsets depend on how the states there are filled.", "The joined cell has rearranged, moving an atom of O in KCuO₂ by 1.8 Å, and another search could end elsewhere."]}, "run_times": ["structure search with the learned potential PET-MAD and D3 (104 atoms): 189 s on 16 vCPUs (Intel Xeon).", "r²SCAN+rVV10 potentials and edges of a bulk crystal in our DFT code, 2 runs (4 to 8 atoms): 5 to 6 s each on 16 vCPUs (AMD EPYC, Intel Xeon).", "HSE06 band edges of a bulk crystal in our DFT code, 2 runs (4 to 8 atoms): 9 to 12 s each on 16 vCPUs (AMD EPYC, Intel Xeon).", "r²SCAN+rVV10 relaxation of a slab in our DFT code, 3 runs (48 to 104 atoms): 62 to 1,274 s each on 16 vCPUs (Intel Xeon).", "r²SCAN+rVV10 single point of a slab in our DFT code, 3 runs (48 to 104 atoms): 29 to 251 s each on 16 vCPUs (Intel Xeon)."]}